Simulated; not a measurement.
{"formula": "Mg2ZnBi2", "space_group": "Ibam", "property": "phonon spectrum", "method": {"name": "harmonic phonons by finite displacements in r²SCAN+rVV10", "program": "The DFT code for the forces and phonopy 4.13 for the interpolation, with our own scripts for the force constants and sums", "known_error": "In our tests on crystals that r²SCAN makes metals without moments, the entropy at 298 K was typically 2% from the measured one and at worst 13% too low (13 crystals), the highest optical frequency at Γ, without any longitudinal shift, typically 4% and at worst 14% (14), and the zone's boundary wasn't tested."}, "notes": ["The force constants are from frozen waves at 5 distinct wavevectors, on a superlattice that is at least 11 Å across. The softest waves were calculated again with more k-points.", "The electrons are smeared by 0.15 eV, which weakens any anomaly that comes from the Fermi surface.", "The sums over the modes are given whether or not the crystal survives to each temperature, and leave out anharmonicity, thermal expansion and the electrons' part.", "The k-points can move a metal's low modes far: in our tests a denser mesh raised one by half in one metal, and made a large imaginary one real in another.", "An instability that the Fermi surface causes between the calculated wavevectors could be missed, as could a weak one to a uniform strain.", "The Debye temperature is that of a Debye spectrum with the same mean frequency, and can lie far from the usual one, which rests on the sound waves.", "The dispersion's lines are in the reciprocal axes of the conventional cell, and run from Γ up to the wave that doubles the primitive cell. A point with * is interpolated, which is least sure for the lowest branches, and can make a real mode imaginary.", "Wavevectors q are in the reciprocal axes of the conventional cell. After ≡ comes the shortest equivalent one.", "The vibrations are calculated without spin–orbit coupling, which can shift them with such heavy atoms."], "caution": "The crystal's structure or ground state is in some doubt; see the notes after the results.", "values": {"has_imaginary_modes": false, "highest_frequency_cm-1": 233, "optical_frequencies_at_gamma_cm-1": [40, 40, 51, 53, 59, 62, 70, 72, 79, 100, 116, 117, 118, 127, 134, 136, 154, 157, 170, 171, 181, 184, 189, 191, 192, 193, 196], "frequencies_at_zone_boundary_cm-1": {"q = (0, 0, 1) ≡ (0, 1, 0)": [23, 35, 36, 36, 42, 46, 49, 54, 56, 56, 72, 87, 100, 115, 118, 123, 124, 129, 134, 154, 156, 172, 173, 180, 184, 192, 192, 193, 193, 193], "q = (1/2, 0, 1/2)": [26, 26, 36, 36, 49, 49, 52, 52, 69, 69, 82, 82, 113, 113, 121, 121, 129, 129, 138, 138, 160, 160, 169, 169, 189, 189, 213, 213, 233, 233], "q = (1/2, 1/2, 0)": [31, 39, 41, 46, 49, 53, 55, 56, 58, 65, 73, 81, 102, 113, 119, 123, 127, 130, 136, 144, 158, 174, 174, 177, 180, 192, 196, 197, 202, 206], "q = (0, 1/2, 1/2)": [40, 40, 43, 43, 56, 56, 62, 62, 65, 65, 75, 75, 115, 115, 122, 122, 129, 129, 138, 138, 159, 159, 173, 173, 180, 180, 201, 201, 207, 207]}, "dispersion_cm-1": {"(ζ, 0, 0)": {"ζ = 0": [0, 0, 0, 40, 40, 51, 53, 59, 62, 70, 72, 79, 100, 116, 117, 118, 127, 134, 136, 154, 157, 170, 171, 181, 185, 189, 191, 192, 193, 196], "ζ = 1/2*": [21, 34, 41, 51, 51, 53, 53, 54, 57, 63, 71, 85, 102, 113, 118, 119, 125, 133, 139, 144, 159, 172, 174, 177, 181, 192, 192, 200, 202, 209], "ζ = 1": [23, 35, 36, 36, 42, 46, 49, 54, 56, 56, 72, 87, 100, 115, 118, 123, 124, 129, 134, 154, 156, 172, 173, 180, 184, 192, 192, 193, 193, 193]}, "(0, ζ, 0)": {"ζ = 0": [0, 0, 0, 40, 40, 51, 53, 59, 62, 70, 72, 79, 100, 116, 117, 118, 127, 134, 136, 154, 157, 170, 171, 181, 185, 189, 191, 192, 193, 196], "ζ = 1/2*": [15, 21, 37, 40, 41, 46, 52, 58, 58, 62, 71, 81, 100, 116, 118, 124, 125, 131, 136, 151, 163, 165, 171, 181, 184, 190, 191, 192, 194, 196], "ζ = 1": [23, 35, 36, 36, 42, 46, 49, 54, 56, 56, 72, 87, 100, 115, 118, 123, 124, 129, 134, 154, 156, 172, 173, 180, 184, 192, 192, 193, 193, 193]}, "(0, 0, ζ)": {"ζ = 0": [0, 0, 0, 40, 40, 51, 53, 59, 62, 70, 72, 79, 100, 116, 117, 118, 127, 134, 136, 154, 157, 170, 171, 181, 185, 189, 191, 192, 193, 196], "ζ = 1/2*": [36, 39, 42, 47, 48, 59, 61, 63, 65, 67, 77, 79, 112, 116, 121, 122, 125, 130, 135, 141, 152, 165, 173, 174, 178, 183, 200, 204, 204, 210], "ζ = 1": [23, 35, 36, 36, 42, 46, 49, 54, 56, 56, 72, 87, 100, 115, 118, 123, 124, 129, 134, 154, 156, 172, 173, 180, 184, 192, 192, 193, 193, 193]}}, "density_of_states": {"bin_width_cm-1": 20, "percent_of_modes": [1, 9, 17, 11, 2, 10, 14, 6, 11, 10, 8, 1]}, "mean_frequency_cm-1": 117, "mean_frequency_by_element_cm-1": {"Mg": 166, "Zn": 114, "Bi": 68}, "debye_temperature_of_the_mean_frequency_K": 224, "widest_gap_cm-1": 13, "branch_groups": [{"branches": 12, "range_cm-1": [0, 87], "kinetic_energy_percent": {"Bi": 84}}, {"branches": 18, "range_cm-1": [100, 233], "kinetic_energy_percent": {"Mg": 62, "Zn": 27, "Bi": 11}}], "zero_point_energy_meV_per_atom": 21.7, "vibrational_free_energy_meV_per_atom": {"50 K": 20, "100 K": 13, "200 K": -16, "298 K": -56, "600 K": -223, "1000 K": -505}, "vibrational_entropy_J_per_K_mol_atoms": {"50 K": 8.5, "100 K": 19.5, "200 K": 34.4, "298 K": 43.9, "600 K": 61.0, "1000 K": 73.7}, "isochoric_heat_capacity_J_per_K_mol_atoms": {"50 K": 11.9, "100 K": 19.3, "200 K": 23.2, "298 K": 24.1, "600 K": 24.7, "1000 K": 24.9}, "isochoric_specific_heat_at_298_K_J_per_g_K": 0.227, "mean_on_site_force_constant_N_per_m": {"Mg": 42, "Zn": 57, "Bi": 75}, "rms_displacement_along_one_axis_at_298_K_Å": {"Mg": 0.15, "Zn": 0.146, "Bi": 0.129}, "rms_displacement_along_one_axis_at_0_K_Å": {"Mg": 0.07, "Zn": 0.053, "Bi": 0.039}, "rms_displacement_by_axis_at_298_K_Å": {"Mg": {"a": 0.148, "b": 0.16, "c": 0.142}, "Zn": {"a": 0.132, "b": 0.157, "c": 0.148}, "Bi": {"a": 0.138, "b": 0.119, "c": 0.128}}}, "structure": {"cell": {"a": 6.957, "b": 12.365, "c": 5.817}, "sites": [["Mg", "8j", 0.1588, 0.3977, 0], ["Zn", "4a", 0, 0, 0.25], ["Bi", "8j", 0.2356, 0.1467, 0]], "relaxed_in": "r²SCAN+rVV10", "starting_structure": "a guess, made by putting other elements into another crystal's structure, and relaxing or resizing it with learned potentials"}, "ground_state": {"method": "r²SCAN+rVV10", "program": "dft", "energy_above_hull_meV_per_atom": 57, "magnetic_order": "none"}, "notes_on_the_results": {"notes": ["The zone's boundary is listed only where a wave doubles the cell. The softest mode there has 77% of its kinetic energy on Bi and 14% on Zn, and moves the atoms mostly along a.", "The remaining notes are on the crystal's structure and ground state.", "Another structure of this formula, one built by analogy with a form of Mg₂ZnAs₂, in space group P3m1, lies 8 meV per atom below the crystal.", "Spin–orbit coupling takes the ground state's density of states at the Fermi level from 0.16 to 0.23 per eV per atom."]}, "run_times": {"this_property": ["r²SCAN+rVV10 single point (10 atoms, 256 k-points): 23 s on 4 vCPUs (AMD EPYC).", "r²SCAN+rVV10 single point, 47 runs: from 16 s (10 atoms, 256 k-points) to 2.0 min (20 atoms, 300 k-points) on 16 vCPUs (AMD EPYC), summing to 37 min.", "phonopy, phonon spectrum and thermal properties from given force constants (10 atoms): 1 s on 4 vCPUs (AMD EPYC).", "phonopy, phonon density of states from given force constants (10 atoms): 2 s on 4 vCPUs (AMD EPYC).", "phonopy, phonon dispersion from given force constants (10 atoms): 2 s on 4 vCPUs (AMD EPYC).", "Together these used 9.9 vCPU-hours."]}}